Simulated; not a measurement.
{"subject": "a clean grain boundary", "material": "TiC (rock salt)", "boundary": "Σ3 (110)/(114)[1-10] asymmetric tilt boundary", "method": "Plane-wave PAW DFT in our DFT code, at 0 K, without vibrations or spin–orbit coupling. The cell is a periodic bicrystal of 100 atoms, with two equivalent boundaries about 13 Å apart. r²SCAN relaxed its atoms (to 0.01 eV/Å, from a shaken start in place of the program's test for saddles) and its third vector, with the other two held at r²SCAN's bulk lattice. The boundary's energy is the bicrystal's excess over the perfect crystal, on the same k-points in the plane. The work of separation is the energy to part one boundary into two faces in 2 times its repeat, so it has no plastic work and no larger reconstruction. The faces are as the cut leaves them, and may keep part of the boundary. They may also be rough, or rebuild within that repeat as they relax. r²SCAN relaxed the faces on a coarser mesh, and their energy is on one as fine as the bicrystal's. Wherever its k-points in the plane aren't the bicrystal's, the work counts from a further single point of the bicrystal on them. The values in PBEsol and RPBE are single points on r²SCAN's structures, scaled evenly to each method's own bulk volume. The bicrystal's mesh has 84 k-points, a Gaussian smearing of 0.15 eV is extrapolated to none, and the smooth cutoff's middle is 450 eV in r²SCAN, 450 eV in PBEsol and 450 eV in RPBE. The search for lower electronic states was on for these energies.", "search": "Potentials only proposed the structures. 2,451 trials, many with annealing, varied the grains' slide and the boundary's number of atoms, in repeats of up to 2 coincidence cells, at the crystal's own composition. Most ran on the learned potential NEP89, and the learned potential PET-MAD ranked the best. The first two searches, which were independent, did not end on the same energy. r²SCAN relaxed 5 candidates, and this is the lowest that ended soundly, or the simplest within 0.003 J/m² plus 0.7% of it. The cut is the weakest that the potential found in 770 trials, in the boundary's own repeat and a larger one. It tried flat and wavy cuts, and others from annealing which side each atom goes to, on a fitted count of broken bonds.", "lab_check": "Our energies of conducting compounds' boundaries have no lab check, as we found no usable measurement.", "our_tests": "These are of samples from all our crystals. Of 62 boundaries searched again, about three times as long and from other seeds, 4 fell by 3 to 5% in energy and no other by over 1%. In 30, grains 1.7 times as thick changed the energy by 1.3% on average (at most 6.5%), and the excess volume by 0.03 Å (10% of its mean). Relaxing 13 again, with no symmetry and the program's own tolerances and test for saddles, left 12 within 0.5%, while one grain of the other transformed. On six, VASP's r²SCAN was within 3% of our DFT code's in the work of separation, and in the energy within 4%, or 0.003 J/m² for a twin of 0.02.", "doubts": ["Its work of separation is an upper bound, as a larger repeat or a further search may find a weaker cut.", "Some of these results are doubtful; see the notes after them."], "geometry": {"disorientation_deg": 60, "lower_grain's_directions": {"x": "[1-10]", "y": "[00-1]"}, "r²SCAN_lattice_constants_A": [4.328, 4.328, 4.328], "in_series": ["the misorientation of the (111) twin, on other planes through [1-10], at 35.3° (the plane's inclination to (111))"]}, "boundary_energy_J_m2": {"r²SCAN": 1.923, "PBEsol": 1.778, "RPBE": 1.586}, "work_of_separation_J_m2": {"r²SCAN": 4.52, "PBEsol": 4.89, "RPBE": 3.76}, "agreement": "The methods agree on the sign of the boundary's energy, and span 18% of r²SCAN's value. The methods agree on the sign of the work of separation, and span 25% of r²SCAN's value.", "r²SCAN_plain_faces": {"about": "r²SCAN relaxed the perfect crystal's slab, 14 Å thick or more and in its smallest repeat, at the flat cut on this plane that the potential found weakest. Where the grains' planes differ, it's the mean of their two slabs. They weren't rebuilt, and here lie well above the faces that the boundary's own cut leaves. The work to those faces is the work of that cleaving less the boundary's energy.", "work_of_cleaving_the_perfect_crystal_J_m2": 7.29, "work_of_separation_to_those_faces_J_m2": 5.37}, "r²SCAN_form": {"about": "A bond joins unlike atoms within 2.7 Å, so any between like atoms go uncounted. An atom is disturbed if its nearest shells, of twelve or more atoms, lie, as a root mean square, over a tenth of the shortest bond from their places in either grain. A hole's radius is the distance from its middle to the nearest nucleus. Counts are for one boundary.", "excess_volume_A3_per_A2": 0.24, "repeat_in_coincidence_cells": 1, "repeat's_area_A2": 39.7, "the_boundary's_plane_is": "no mirror or glide plane", "disturbed_atoms_per_nm2": 60.4, "net_bonds_missing_per_nm2": 5.0, "bonds_cut_in_separation_per_nm2": 23.9, "shortest_distances_A": {"bicrystal": {"C–C": 1.38, "C–Ti": 2.03, "Ti–Ti": 2.92}, "bulk": {"C–C": 3.06, "C–Ti": 2.16, "Ti–Ti": 3.06}}, "roomiest_hole's_radius_A": {"bicrystal": 1.98, "bulk": 1.87}}, "r²SCAN_sites": {"about": "The 12 most disturbed of the boundary's unlike sites, and then the bulk's.", "columns": ["element", "height_over_the_boundary_A", "in_each_repeat", "bonds", "shortest_bond_A", "mean_bond_A", "voronoi_volume_A3", "bader_charge_e"], "rows": [["C", 1.05, 1, 6, 2.17, 2.39, 10.4, -1.19], ["C", 0.11, 1, 5, 2.34, 2.38, 11.0, -1.27], ["C", -1.09, 1, 6, 2.24, 2.47, 10.9, -1.13], ["Ti", -0.32, 1, 6, 2.13, 2.19, 10.7, 1.71], ["Ti", 1.26, 1, 5, 2.07, 2.13, 11.4, 1.69], ["C", 2.22, 1, 5, 2.05, 2.15, 8.2, -1.28], ["C", 0.18, 1, 6, 2.08, 2.14, 9.6, -1.85], ["Ti", -1.89, 1, 5, 2.05, 2.11, 10.9, 1.65], ["Ti", 1.43, 1, 7, 2.15, 2.33, 12.5, 1.63], ["Ti", -1.6, 1, 5, 2.07, 2.2, 12.9, 1.58], ["Ti", 0.5, 1, 7, 2.08, 2.31, 11.7, 1.67], ["Ti", -0.31, 1, 5, 2.03, 2.11, 11.0, 1.62], ["Ti", "bulk", null, 6, 2.16, 2.16, 10.1, 1.79], ["C", "bulk", null, 6, 2.16, 2.16, 10.1, -1.79]]}, "r²SCAN_other_forms": [{"repeat_in_coincidence_cells": 1, "boundary_energy_J_m2": 1.941, "excess_volume_A3_per_A2": 0.28}, {"repeat_in_coincidence_cells": 2, "boundary_energy_J_m2": 1.973, "excess_volume_A3_per_A2": 0.39}], "r²SCAN_structure": {"about": "The relaxed bicrystal, in Cartesian Å. One boundary lies at z = 12.99, and the other at about 2.", "cell": [[3.06, 0.0, 0.0], [0.0, 12.983, 0.0], [0.0, -6.224, 25.987]], "atoms": ["C 0.77 9.27 0.27", "Ti 0.77 2.86 0.56", "Ti 2.30 7.86 0.73", "C 2.30 4.87 0.94", "Ti 0.77 -0.18 1.49", "C 2.30 11.43 1.81", "C 2.30 1.68 1.88", "C 0.77 7.62 2.25", "Ti 0.77 5.60 2.30", "Ti 0.77 9.89 2.31", "C 2.30 0.98 3.09", "Ti 2.30 3.29 3.60", "C 2.30 5.44 3.70", "Ti 2.30 7.66 3.76", "C 2.30 9.77 3.80", "Ti 2.30 11.87 3.88", "C 0.77 3.19 4.99", "Ti 0.77 1.08 5.19", "Ti 0.77 5.44 5.21", "C 0.77 -1.06 5.25", "C 0.77 7.59 5.27", "Ti 0.77 9.73 5.32", "C 2.30 1.08 6.63", "Ti 2.30 3.24 6.66", "C 2.30 5.40 6.70", "Ti 2.30 7.58 6.77", "Ti 2.30 -1.09 6.81", "C 2.30 9.76 6.84", "C 0.77 3.23 8.14", "Ti 0.77 1.09 8.18", "Ti 0.77 5.40 8.21", "C 0.77 7.58 8.29", "Ti 0.77 9.74 8.32", "C 0.77 -1.08 8.36", "Ti 2.30 3.25 9.66", "C 2.30 5.39 9.72", "C 2.30 1.06 9.74", "Ti 2.30 7.55 9.77", "Ti 2.30 -1.08 9.80", "C 2.30 9.79 10.00", "Ti 0.77 1.12 11.10", "C 0.77 3.21 11.18", "Ti 0.77 5.32 11.22", "C 0.77 7.54 11.28", "Ti 0.77 9.69 11.39", "C 0.77 -0.98 11.90", "Ti 2.30 3.09 12.68", "Ti 2.30 7.38 12.68", "C 2.30 5.36 12.74", "C 0.77 -1.68 13.10", "C 0.77 1.55 13.17", "Ti 2.30 0.18 13.50", "C 0.77 8.12 14.04", "Ti 0.77 5.13 14.25", "Ti 2.30 -2.86 14.42", "C 2.30 3.71 14.72", "Ti 0.77 2.26 15.16", "C 0.77 8.84 15.21", "C 2.30 0.78 15.58", "Ti 2.30 7.37 15.79", "C 0.77 5.93 16.16", "Ti 0.77 -0.56 16.21", "C 2.30 -2.02 16.51", "Ti 2.30 4.44 16.72", "Ti 0.77 -3.42 17.14", "C 0.77 3.01 17.20", "C 2.30 8.08 17.69", "Ti 2.30 1.58 17.70", "C 0.77 0.11 18.15", "Ti 0.77 6.63 18.25", "Ti 2.30 -1.32 18.71", "C 2.30 5.19 18.72", "C 0.77 -2.74 19.20", "Ti 0.77 3.74 19.23", "C 2.30 2.29 19.71", "Ti 2.30 -4.17 19.72", "Ti 0.77 0.85 20.22", "C 0.77 7.36 20.25", "C 2.30 -0.60 20.72", "Ti 2.30 5.91 20.75", "Ti 0.77 -2.05 21.25", "C 0.77 4.47 21.26", "Ti 2.30 3.02 21.74", "C 2.30 -3.48 21.77", "C 0.77 1.57 22.25", "Ti 0.77 -4.90 22.26", "Ti 2.30 0.13 22.72", "C 2.30 6.65 22.82", "Ti 0.77 5.18 23.28", "C 0.77 -1.32 23.28", "C 2.30 3.75 23.77", "Ti 2.30 -2.80 23.84", "Ti 0.77 2.32 24.25", "C 0.77 -4.20 24.46", "Ti 2.30 -5.67 24.76", "C 2.30 0.83 24.81", "Ti 0.77 -0.62 25.18", "C 0.77 5.98 25.39", "C 2.30 -2.08 25.76", "Ti 2.30 4.50 25.81"]}, "notes_on_the_results": {"doubts": ["The grains are distorted even in their middles (an atom's neighbours lie up to 0.18 Å from their places), so the two boundaries interact. ", "Its other forms may differ from it only in their grains' thickness."]}, "run_times": ["search for the boundary's low forms, on the learned potential NEP89 (in LAMMPS) and the learned potential PET-MAD, 4 runs: 1,005 to 1,472 s each on 16 vCPUs (AMD EPYC).", "r²SCAN relaxation of the bulk, in our DFT code (2 atoms): 14 s on 16 vCPUs (AMD EPYC).", "r²SCAN relaxation of one form of the boundary, with single points of it and of the perfect crystal, in our DFT code, 3 runs (100 to 110 atoms): 461 to 535 s each on 16 vCPUs (AMD EPYC, Intel Xeon).", "r²SCAN relaxation of one form of the boundary, with single points of it and of the perfect crystal, in our DFT code (220 atoms): 1,063 s on 32 vCPUs (AMD EPYC).", "r²SCAN relaxation of one form of the boundary, with single points of it and of the perfect crystal, in our DFT code (220 atoms): 46 s on one H100.", "r²SCAN single points of the bicrystal and the perfect crystal, in our DFT code, 3 runs (50 to 220 atoms): 62 to 264 s each on one H100.", "search for the weakest cut, on the learned potential PET-MAD, 2 runs (100 to 200 atoms): 123 to 236 s each on 16 vCPUs (AMD EPYC).", "r²SCAN relaxation and single point of the cleaved cell, in our DFT code, 4 runs (56 to 200 atoms): 60 to 112 s each on one H100.", "search for the weakest cut, by annealing on broken bonds and then on the learned potential PET-MAD, 2 runs (100 to 200 atoms): 322 to 499 s each on 16 vCPUs (AMD EPYC).", "r²SCAN single point of the bicrystal, on the k-points of its wider cleaved cell, in our DFT code (100 atoms): 26 s on one H100.", "PBEsol relaxation of the bulk, in our DFT code (2 atoms): 14 s on 16 vCPUs (AMD EPYC).", "PBEsol single points of the bicrystal and the perfect crystal, in our DFT code (100 atoms): 37 s on one H100.", "PBEsol single point of the cleaved cell, in our DFT code (200 atoms): 34 s on one H100.", "PBEsol single point of the bicrystal, on the k-points of its wider cleaved cell, in our DFT code (100 atoms): 18 s on one H100.", "RPBE relaxation of the bulk, in our DFT code (2 atoms): 12 s on 16 vCPUs (AMD EPYC).", "RPBE single points of the bicrystal and the perfect crystal, in our DFT code (100 atoms): 37 s on one H100.", "RPBE single point of the cleaved cell, in our DFT code (200 atoms): 37 s on one H100.", "RPBE single point of the bicrystal, on the k-points of its wider cleaved cell, in our DFT code (100 atoms): 22 s on one H100.", "search for the perfect crystal's weakest flat cut, on the learned potential PET-MAD (20 atoms): 28 s on 8 vCPUs (AMD EPYC).", "r²SCAN relaxation and single point of the cleaved cell, in our DFT code (20 atoms): 210 s on 8 vCPUs (Intel Xeon)."]}